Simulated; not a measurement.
{"series": "Diffusion of the Al vacancy along grain boundaries of RhAl (CsCl type)", "what_changes": "the boundary", "about": "These values are gathered from the members' own records, and the series may have further members that aren't given here. A pair of members is compared in the methods that have both. The methods disagree on it if two put it in opposite orders, each by more than any stated margin, and it's otherwise too close to tell if one is within that margin. Signs are counted likewise. A percentage is null where the mean size is within the margin. Agreement between methods doesn't show that they're right.", "quantities": [{"quantity": "migration barrier in the easiest direction, in eV", "methods_and_checks": ["r²SCAN forms and saddles in the DFT code, from a learned potential's search, with the other methods as single points on those structures, scaled to their own lattices. They're at 0 K, with one defect in a small periodic cell. Each migration barrier counts from the lowest state in its own cell, so a boundary that binds the mover can have a higher one than the crystal and still carry more. A migration barrier leaves out the cost of forming the defect. Antisites weren't sought beside a guest, while one of the host's own defects stands for any small group that was found with that atom less or more. Too few measurements could be compared to pass or fail our migration barriers in conducting compounds. The mean error of r²SCAN was 1.56 eV for 3 loosely measured activation energies of guests in films of TiN (205% of their size, with all of ours too high). Such measurements disagree widely, and a film may have open gaps between its grains."], "members": [{"member": "Σ3 (112)[1-10] symmetric tilt boundary", "r²SCAN": 1.83, "PBEsol": 1.78, "RPBE": 1.58}, {"member": "Σ5 (310)[001] symmetric tilt boundary", "r²SCAN": 1.06, "PBEsol": 1.05, "RPBE": 0.95}, {"member": "Σ3 (111)[1-10] symmetric tilt boundary", "r²SCAN": 1.89, "PBEsol": 1.98, "RPBE": 1.69}], "agreement": {"margin": 0.05, "all methods": {"on_each_member's_sign": {"agree": 3, "disagree": 0}, "on_each_pair's_order": {"agree": 3, "disagree": 0}}, "PBEsol against r²SCAN": {"on_each_member's_sign": {"agree": 3, "disagree": 0}, "on_each_pair's_order": {"agree": 3, "disagree": 0}, "mean_difference": 0.01, "mean_absolute_difference_as_percent_of_the_mean_size": 3.1, "mean_absolute_difference_in_changes_between_members_as_percent_of_their_mean_size": 16.9}, "RPBE against r²SCAN": {"on_each_member's_sign": {"agree": 3, "disagree": 0}, "on_each_pair's_order": {"agree": 3, "disagree": 0}, "mean_difference": -0.187, "mean_absolute_difference_as_percent_of_the_mean_size": 11.7, "mean_absolute_difference_in_changes_between_members_as_percent_of_their_mean_size": 16.9}}}, {"quantity": "segregation energy of the lowest state, in eV (negative where it's bound)", "methods_and_checks": ["r²SCAN forms and saddles in the DFT code, from a learned potential's search, with the other methods as single points on those structures, scaled to their own lattices. They're at 0 K, with one defect in a small periodic cell. Each migration barrier counts from the lowest state in its own cell, so a boundary that binds the mover can have a higher one than the crystal and still carry more. A migration barrier leaves out the cost of forming the defect. Antisites weren't sought beside a guest, while one of the host's own defects stands for any small group that was found with that atom less or more. Too few measurements could be compared to pass or fail our migration barriers in conducting compounds. The mean error of r²SCAN was 1.56 eV for 3 loosely measured activation energies of guests in films of TiN (205% of their size, with all of ours too high). Such measurements disagree widely, and a film may have open gaps between its grains. "], "members": [{"member": "Σ3 (112)[1-10] symmetric tilt boundary", "r²SCAN": 0.2, "PBEsol": 0.17, "RPBE": 0.2}, {"member": "Σ5 (310)[001] symmetric tilt boundary", "r²SCAN": -0.17, "PBEsol": -0.24, "RPBE": -0.15}, {"member": "Σ3 (111)[1-10] symmetric tilt boundary", "r²SCAN": -0.71, "PBEsol": -0.93, "RPBE": -0.69}], "agreement": {"margin": 0.05, "all methods": {"on_each_member's_sign": {"agree": 3, "disagree": 0}, "on_each_pair's_order": {"agree": 3, "disagree": 0}}, "PBEsol against r²SCAN": {"on_each_member's_sign": {"agree": 3, "disagree": 0}, "on_each_pair's_order": {"agree": 3, "disagree": 0}, "mean_difference": -0.107, "mean_absolute_difference_as_percent_of_the_mean_size": 29.6, "mean_absolute_difference_in_changes_between_members_as_percent_of_their_mean_size": 20.9}, "RPBE against r²SCAN": {"on_each_member's_sign": {"agree": 3, "disagree": 0}, "on_each_pair's_order": {"agree": 3, "disagree": 0}, "mean_difference": 0.0133, "mean_absolute_difference_as_percent_of_the_mean_size": 3.7, "mean_absolute_difference_in_changes_between_members_as_percent_of_their_mean_size": 2.2}}}, {"quantity": "migration barrier in the easiest direction less the perfect crystal's, in eV", "methods_and_checks": ["r²SCAN forms and saddles in the DFT code, from a learned potential's search, with the other methods as single points on those structures, scaled to their own lattices. They're at 0 K, with one defect in a small periodic cell. Each migration barrier counts from the lowest state in its own cell, so a boundary that binds the mover can have a higher one than the crystal and still carry more. A migration barrier leaves out the cost of forming the defect. Antisites weren't sought beside a guest, while one of the host's own defects stands for any small group that was found with that atom less or more. Too few measurements could be compared to pass or fail our migration barriers in conducting compounds. The mean error of r²SCAN was 1.56 eV for 3 loosely measured activation energies of guests in films of TiN (205% of their size, with all of ours too high). Such measurements disagree widely, and a film may have open gaps between its grains."], "members": [{"member": "Σ3 (112)[1-10] symmetric tilt boundary", "r²SCAN": -0.39, "PBEsol": -0.38, "RPBE": -0.37}, {"member": "Σ5 (310)[001] symmetric tilt boundary", "r²SCAN": -1.16, "PBEsol": -1.1, "RPBE": -1.0}, {"member": "Σ3 (111)[1-10] symmetric tilt boundary", "r²SCAN": -0.33, "PBEsol": -0.17, "RPBE": -0.26}], "agreement": {"margin": 0.05, "all methods": {"on_each_member's_sign": {"agree": 3, "disagree": 0}, "on_each_pair's_order": {"agree": 3, "disagree": 0}}, "PBEsol against r²SCAN": {"on_each_member's_sign": {"agree": 3, "disagree": 0}, "on_each_pair's_order": {"agree": 3, "disagree": 0}, "mean_difference": 0.0767, "mean_absolute_difference_as_percent_of_the_mean_size": 12.2, "mean_absolute_difference_in_changes_between_members_as_percent_of_their_mean_size": 18.1}, "RPBE against r²SCAN": {"on_each_member's_sign": {"agree": 3, "disagree": 0}, "on_each_pair's_order": {"agree": 3, "disagree": 0}, "mean_difference": 0.0833, "mean_absolute_difference_as_percent_of_the_mean_size": 13.3, "mean_absolute_difference_in_changes_between_members_as_percent_of_their_mean_size": 16.9}}}, {"quantity": "activation energy of that mover's dilute flux in the easiest direction less the perfect crystal's, in eV (with the segregation energy counted)", "methods_and_checks": ["r²SCAN forms and saddles in the DFT code, from a learned potential's search, with the other methods as single points on those structures, scaled to their own lattices. They're at 0 K, with one defect in a small periodic cell. Each migration barrier counts from the lowest state in its own cell, so a boundary that binds the mover can have a higher one than the crystal and still carry more. A migration barrier leaves out the cost of forming the defect. Antisites weren't sought beside a guest, while one of the host's own defects stands for any small group that was found with that atom less or more. Too few measurements could be compared to pass or fail our migration barriers in conducting compounds. The mean error of r²SCAN was 1.56 eV for 3 loosely measured activation energies of guests in films of TiN (205% of their size, with all of ours too high). Such measurements disagree widely, and a film may have open gaps between its grains. "], "members": [{"member": "Σ3 (112)[1-10] symmetric tilt boundary", "r²SCAN": -0.19, "PBEsol": -0.21, "RPBE": -0.16}, {"member": "Σ5 (310)[001] symmetric tilt boundary", "r²SCAN": -1.33, "PBEsol": -1.35, "RPBE": -1.15}, {"member": "Σ3 (111)[1-10] symmetric tilt boundary", "r²SCAN": -1.04, "PBEsol": -1.11, "RPBE": -0.95}], "agreement": {"margin": 0.05, "all methods": {"on_each_member's_sign": {"agree": 3, "disagree": 0}, "on_each_pair's_order": {"agree": 3, "disagree": 0}}, "PBEsol against r²SCAN": {"on_each_member's_sign": {"agree": 3, "disagree": 0}, "on_each_pair's_order": {"agree": 3, "disagree": 0}, "mean_difference": -0.0367, "mean_absolute_difference_as_percent_of_the_mean_size": 4.3, "mean_absolute_difference_in_changes_between_members_as_percent_of_their_mean_size": 4.4}, "RPBE against r²SCAN": {"on_each_member's_sign": {"agree": 3, "disagree": 0}, "on_each_pair's_order": {"agree": 3, "disagree": 0}, "mean_difference": 0.1, "mean_absolute_difference_as_percent_of_the_mean_size": 11.7, "mean_absolute_difference_in_changes_between_members_as_percent_of_their_mean_size": 13.2}}}]}